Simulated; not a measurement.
{"material": "P6₃/mmc Ru(10-11) on Pm-3m Ca₃BiN(110)", "family": "metals on semiconductors and insulators", "design": {"substrate": "Ca3BiN", "film": "Ru", "fit": 1}, "method": "One abrupt interface between two stoichiometric slabs in vacuum, at 0 K, with the film strained to the substrate. Indices are on the axes of each space group's standard setting. Each crystal was relaxed beforehand in r²SCAN+rVV10 in VASP. The learned potential PET-MAD ranked its faces and endings, and with D3 chose the arrangement, and but for magnetic metals and some other magnets set the film's thinning and inner displacements and each slab's far face, which DFT holds as they are. r²SCAN+rVV10 in our DFT code (PAW, 480 eV, dipole correction) relaxed up to 6 Å on each side of the interface, and the same atoms of each slab alone, for up to three pairs of endings. The values are those of the pair with the highest work of separation less the cost of its two cuts, which is the potential's less what the bare slabs gain in DFT. Band edges are those of the unstrained bulk crystals in HSE06, plus any spin–orbit shift, lined up by the atoms' potentials in each slab's middle, and followed to the interface along any field there. The spin–orbit shifts of Ca₃BiN are HSE06's own, on that build. They're how far the whole zone's edges move, against the mean potential, when the coupling is turned on.", "check_against_measurements": {"summary": "The barriers were compared with published measurements on 249 pairs, whatever face was measured and with a pair's two barriers related by its measured gap, and were 0.45 eV off for electrons and 0.53 for holes (root mean square), with the largest misses on wide gaps. Their differences between two substrates under one metal beat predicting none, though for electrons only narrowly without the gaps of over 5 eV, but those between two metals on one substrate didn't: they were 0.44 eV off against 0.38, though 70% of those measured at 0.2 eV or more had the right sign. The works were compared with those of 62 pairs, mostly from liquid drops on ceramics or glass and then raised by 28% (the median by which the solid metals' calculated surface energies exceed their liquids' measured surface tensions), and were 0.76 J/m² too high on average, most of all on nitrides, SiC and diamond, and their differences were worse than predicting none (1.04 against 0.54 J/m²). The dipole is unchecked. Where two metals' barriers were calculated to differ by 0.65 eV or more, the measured difference was typically a third of that, so a ranking of metals is the calculation's, and may not hold in real contacts. The 25 electron barriers that were calculated at 0.6 eV or less, with 1.5 eV or more for holes, were 0.5 eV too low on average. About a fifth of the library was added after this comparison: most of its magnets, ordered alloys and semimetals, every crystal of over 24 atoms, and those with Pr, Nd or a noble gas. Eleven electron barriers with those metals, seven of them Cr's, were then 0.77 eV off, or 0.43 without Cr on BN, which was 2.2 eV too low. Three more were stopped unfinished.", "properties": {"electron barrier": {"bar": "missed, with an error in a change of substrate of 0.63 eV, against a bar of 0.40 and 1.31 for predicting no change", "least_change_taken_as_resolved": "0.65 eV"}, "hole barrier": {"bar": "missed, with an error in a change of substrate of 0.80 eV, against a bar of 0.40 and 1.71 for predicting no change", "least_change_taken_as_resolved": "0.8 eV"}}, "failed": {"a barrier's change between two metals on one substrate": "an error of 0.44 eV, against a bar of 0.40 and 0.38 for predicting no change", "work of separation": "an error in a change of 1.04 J/m², against a bar of 0.45 and 0.54 for predicting no change"}}, "known_limit": "Against measurements of liquid metals on crystals with a gap, this method's works of separation did worse than predicting no change. They are those of ideal, clean faces, and can be many times the measured ones, above all on diamond, SiC and nitrides.", "warnings": ["Nothing tests how far the two crystals would react in time, or whether this interface could be grown. Other faces, endings or oxygen contents can give very different values."], "caution": "Some of these results are doubtful; see the notes after them.", "substrate": {"formula": "Ca3BiN", "space_group": "Pm-3m", "lattice_lengths_A": [4.877, 4.877, 4.877], "face": "(110)", "cells_in_the_ending": 1, "outer_planes_before_relaxing": "Ca, CaBiN at 1.7 Å (the cut goes through a plane of Ca₂, and leaves it partly filled, with Ca)", "on_the_relaxed_bare_face": "each element's outermost atom lies at a depth of 0.0 Å for Ca, 1.3 Å for Bi and 1.4 Å for N", "hse06_gap_eV": 0.6, "r2scan_rvv10_gap_without_spin_orbit_coupling_eV": 0.7, "spin_orbit_coupling_included": true, "bare_ionisation_energy_eV": 1.73, "bare_electron_affinity_eV": 1.12}, "film": {"formula": "Ru", "space_group": "P6_3/mmc", "lattice_lengths_A": [2.699, 2.699, 4.267], "face": "(10-11)", "cells_in_the_ending": 1, "outer_planes_before_relaxing": "Ru, Ru at 0.3 Å, Ru at 2.1 Å, Ru at 2.4 Å", "note": "The lattice lengths are the unstrained crystal's, and the bare levels the strained film's.", "bare_work_function_eV": 4.99}, "fit": "5 cells of Ru(10-11) on 2 of Ca₃BiN(110), with [1-543] along [1-11], in 67.3 Å² and 130 atoms; the film is strained by +2.2% and +0.2% in the plane and −0.7% along its normal", "values": {"electron_barrier_eV": null, "hole_barrier_eV": null, "work_of_separation_J_per_m2": 1.52, "shortest_distance_across_A": 2.68, "interface_dipole_eV": null}, "standard_errors": {"electron_barrier_eV": null, "hole_barrier_eV": null, "interface_dipole_eV": null}, "definitions": {"electron_barrier_eV": "The substrate's conduction edge less the Fermi level.", "hole_barrier_eV": "The Fermi level less the substrate's valence edge.", "work_of_separation_J_per_m2": "The energy to part the interface into two relaxed slabs, with the film still strained.", "shortest_distance_across_A": "The shortest distance between an atom of the substrate and one of the film.", "interface_dipole_eV": "How far joining raises the film's levels against the substrate's, from where a common vacuum level puts them.", "standard_errors": "Rough allowances for tied endings, a field in a slab, charge in r²SCAN's bands or a semimetal's gap on the k-mesh. They aren't statistical, and leave out the method's own error."}, "search": ["the learned potential PET-MAD, with D3's dispersion, relaxed 32 placings, and has a work of separation of 1.68 J/m² for this one", "Ca₃BiN ends, before relaxing and in one cell of its face, in Ca, CaBiN at 1.7 Å (the cut goes through a plane of Ca₂, and leaves it partly filled, with Ca)", "Ru ends, before relaxing and in one cell of its face, in Ru, Ru at 0.3 Å, Ru at 2.1 Å, Ru at 2.4 Å"], "other_endings": [], "bonding": "shortest distance across 2.68 Å (Ru–Ca, the film's atom first); contacts within 1.17 times their covalent radii and 0.7 Å of both atoms' shortest: Ru–Ca 13.4 per nm² at 2.68–3.40 Å, Ru–Bi 5.9 per nm² at 2.78–3.37 Å", "structure": {"cell_A": [[4.877, 6.897, 0.0], [-4.877, 6.897, 0.0], [0.0, 0.0, 50.4]], "symbols": "Ca Ca Bi N Ca Ca Ca Bi N Ca Ca Ca Bi N Ca Ca Ca Bi N Ca Ca Ca Bi N Ca Ca Ca Bi N Ca Ca Ca Bi N Ca Ca Ca Bi N Ca Ca Ca Bi N Ca Ca Ca Bi N Ca Ca Ca Bi N Ca Ca Ca Bi N Ca Ca Ca Bi N Ca Ca Ca Bi N Ca Ru Ru Ru Ru Ru Ru Ru Ru Ru Ru Ru Ru Ru Ru Ru Ru Ru Ru Ru Ru Ru Ru Ru Ru Ru Ru Ru Ru Ru Ru Ru Ru Ru Ru Ru Ru Ru Ru Ru Ru Ru Ru Ru Ru Ru Ru Ru Ru Ru Ru Ru Ru Ru Ru Ru Ru Ru Ru Ru Ru", "substrate_atoms": 70, "positions_from_the_learned_potential_A": [[2.44, 5.34, 7.38], [0.0, 3.28, 8.7], [-0.0, 13.71, 8.73], [2.43, 3.6, 8.73], [-2.44, 8.52, 10.26], [2.44, 5.09, 10.57], [0.0, 0.01, 12.15], [-0.0, 3.4, 12.16], [-2.44, 6.9, 12.17], [2.44, 5.17, 13.86], [-2.44, 8.62, 13.86], [-0.0, 3.45, 15.58], [-0.0, 0.0, 15.58], [2.44, 3.45, 15.58], [-2.44, 8.62, 17.31], [2.44, 5.17, 17.31], [-0.0, 0.0, 19.03], [-0.0, 3.45, 19.03], [-2.44, 6.9, 19.03], [2.44, 5.17, 20.75], [-2.44, 8.62, 20.75], [-0.0, 3.45, 22.48], [-0.0, 0.0, 22.48], [2.44, 3.45, 22.48], [-2.44, 8.62, 24.2], [2.44, 5.17, 24.2], [-0.0, 0.05, 25.96], [-0.01, 3.43, 25.88], [-2.42, 6.89, 25.92], [2.47, 4.98, 27.46], [-2.44, 8.49, 27.87], [-0.06, 3.18, 29.71], [-0.01, 13.75, 29.4], [2.39, 3.49, 29.15], [2.49, 5.14, 30.62], [-2.44, 5.34, 7.38], [0.0, 10.18, 8.7], [-0.0, 6.81, 8.73], [-2.44, 3.6, 8.73], [2.44, 8.52, 10.26], [-2.44, 5.09, 10.57], [0.0, 6.91, 12.15], [-0.0, 10.29, 12.16], [2.44, 6.9, 12.17], [-2.44, 5.17, 13.86], [2.44, 8.62, 13.86], [-0.0, 10.35, 15.58], [-0.0, 6.9, 15.58], [2.44, 10.35, 15.58], [2.44, 8.62, 17.31], [-2.44, 5.17, 17.31], [-0.0, 6.9, 19.03], [-0.0, 10.35, 19.03], [2.44, 6.9, 19.03], [-2.44, 5.17, 20.75], [2.44, 8.62, 20.75], [-0.0, 10.35, 22.48], [-0.0, 6.9, 22.48], [2.44, 10.35, 22.48], [2.44, 8.62, 24.2], [-2.44, 5.17, 24.2], [-0.0, 6.9, 25.88], [-0.01, 10.27, 25.89], [2.41, 6.89, 25.93], [-2.49, 4.99, 27.44], [2.43, 8.52, 27.85], [0.03, 10.18, 29.66], [0.01, 7.05, 30.1], [-2.44, 3.54, 29.15], [-2.51, 5.27, 30.62], [3.71, 5.72, 43.02], [-3.83, 7.1, 42.73], [-2.26, 5.72, 41.09], [-0.02, 12.62, 40.77], [-3.4, 7.1, 39.04], [3.72, 7.1, 38.7], [0.36, 12.63, 37.03], [-2.27, 7.11, 36.69], [4.1, 7.14, 34.97], [-3.42, 5.77, 34.62], [-1.84, 7.13, 32.94], [-4.5, 7.11, 32.56], [3.71, 8.48, 43.02], [1.04, 2.96, 42.73], [-2.26, 8.48, 41.09], [-0.02, 1.58, 40.77], [1.47, 2.96, 39.04], [-1.16, 2.96, 38.7], [0.35, 1.58, 37.03], [-2.27, 9.84, 36.7], [-0.79, 2.92, 35.0], [-3.41, 8.46, 34.61], [-1.86, 9.87, 32.98], [0.37, 2.99, 32.72], [-1.17, 4.34, 43.02], [1.04, 5.72, 42.73], [2.61, 4.34, 41.09], [-0.02, 4.34, 40.77], [1.47, 5.72, 39.04], [-1.16, 5.72, 38.7], [0.36, 4.35, 37.04], [2.61, 5.74, 36.68], [-0.8, 5.75, 34.97], [1.45, 4.35, 34.65], [3.07, 5.74, 33.13], [0.35, 5.69, 32.66], [-1.17, 7.1, 43.02], [1.04, 8.48, 42.73], [2.61, 7.1, 41.09], [-0.02, 7.1, 40.77], [1.47, 8.48, 39.04], [-1.16, 8.48, 38.7], [0.35, 7.1, 37.03], [2.6, 8.47, 36.7], [-0.79, 8.48, 34.95], [1.45, 7.12, 34.63], [3.06, 8.49, 32.97], [0.4, 8.53, 32.61], [-1.17, 9.86, 43.02], [1.04, 11.24, 42.73], [2.61, 9.86, 41.09], [-0.02, 9.86, 40.77], [1.47, 11.24, 39.04], [-1.16, 11.24, 38.7], [0.36, 9.85, 37.04], [-2.27, 4.35, 36.68], [-0.8, 11.21, 35.02], [1.45, 9.82, 34.66], [-1.85, 4.29, 33.09], [0.34, 11.22, 32.74]], "relaxed_positions_A": [[2.44, 5.34, 7.38], [0.0, 3.28, 8.7], [-0.0, 13.71, 8.73], [2.43, 3.6, 8.73], [-2.44, 8.52, 10.26], [2.44, 5.09, 10.57], [0.0, 0.01, 12.15], [-0.0, 3.4, 12.16], [-2.44, 6.9, 12.17], [2.44, 5.17, 13.86], [-2.44, 8.62, 13.86], [0.0, 3.45, 15.58], [0.0, 0.0, 15.58], [2.44, 3.45, 15.58], [-2.44, 8.62, 17.31], [2.44, 5.17, 17.31], [0.0, 0.0, 19.03], [0.0, 3.45, 19.03], [-2.44, 6.9, 19.03], [2.44, 5.17, 20.75], [-2.44, 8.62, 20.75], [0.0, 3.45, 22.48], [0.0, 0.0, 22.48], [2.44, 3.45, 22.48], [-2.44, 8.62, 24.2], [2.44, 5.17, 24.2], [-0.01, 0.04, 25.92], [-0.01, 3.43, 25.89], [-2.43, 6.89, 25.94], [2.49, 4.97, 27.43], [-2.53, 8.52, 27.85], [-0.11, 3.16, 29.75], [-0.06, 13.73, 29.34], [2.36, 3.53, 29.16], [2.46, 5.2, 30.64], [-2.44, 5.34, 7.38], [0.0, 10.18, 8.7], [-0.0, 6.81, 8.73], [-2.44, 3.6, 8.73], [2.44, 8.52, 10.26], [-2.44, 5.09, 10.57], [0.0, 6.91, 12.15], [-0.0, 10.29, 12.16], [2.44, 6.9, 12.17], [-2.44, 5.17, 13.86], [2.44, 8.62, 13.86], [0.0, 10.35, 15.58], [0.0, 6.9, 15.58], [2.44, 10.35, 15.58], [2.44, 8.62, 17.31], [-2.44, 5.17, 17.31], [0.0, 6.9, 19.03], [0.0, 10.35, 19.03], [2.44, 6.9, 19.03], [-2.44, 5.17, 20.75], [2.44, 8.62, 20.75], [0.0, 10.35, 22.48], [0.0, 6.9, 22.48], [2.44, 10.35, 22.48], [2.44, 8.62, 24.2], [-2.44, 5.17, 24.2], [-0.01, 6.9, 25.83], [-0.01, 10.25, 25.9], [2.4, 6.88, 25.94], [-2.51, 5.0, 27.45], [2.45, 8.55, 27.8], [-0.03, 10.2, 29.59], [-0.24, 7.13, 30.43], [-2.46, 3.53, 29.16], [-2.65, 5.21, 30.68], [3.77, 5.72, 43.08], [-3.77, 7.1, 42.79], [-2.2, 5.72, 41.14], [0.05, 12.62, 40.83], [-3.34, 7.1, 39.1], [3.78, 7.1, 38.75], [0.43, 12.63, 37.09], [-2.21, 7.11, 36.74], [4.16, 7.14, 35.04], [-3.35, 5.76, 34.67], [-1.8, 7.12, 32.99], [-4.51, 7.11, 32.67], [3.77, 8.48, 43.08], [1.11, 2.96, 42.79], [-2.2, 8.48, 41.14], [0.05, 1.58, 40.83], [1.54, 2.97, 39.1], [-1.09, 2.97, 38.75], [0.42, 1.58, 37.09], [-2.21, 9.85, 36.75], [-0.72, 2.92, 35.05], [-3.35, 8.45, 34.65], [-1.83, 9.89, 33.04], [0.39, 2.97, 32.79], [-1.1, 4.34, 43.08], [1.11, 5.72, 42.79], [2.68, 4.34, 41.14], [0.05, 4.34, 40.83], [1.54, 5.72, 39.1], [-1.09, 5.72, 38.75], [0.43, 4.35, 37.1], [2.67, 5.72, 36.73], [-0.74, 5.74, 35.02], [1.5, 4.33, 34.72], [3.08, 5.73, 33.19], [0.42, 5.69, 32.75], [-1.1, 7.1, 43.08], [1.11, 8.48, 42.79], [2.68, 7.1, 41.14], [0.05, 7.1, 40.83], [1.54, 8.48, 39.1], [-1.09, 8.48, 38.75], [0.42, 7.1, 37.09], [2.66, 8.48, 36.76], [-0.74, 8.49, 35.0], [1.49, 7.13, 34.69], [3.08, 8.49, 33.06], [0.45, 8.54, 32.72], [-1.1, 9.86, 43.08], [1.11, 11.24, 42.79], [2.68, 9.86, 41.14], [0.05, 9.86, 40.83], [1.54, 11.24, 39.1], [-1.09, 11.24, 38.75], [0.42, 9.85, 37.1], [-2.2, 4.35, 36.73], [-0.74, 11.22, 35.06], [1.5, 9.85, 34.72], [-1.82, 4.3, 33.14], [0.36, 11.23, 32.81]], "largest_force_eV_per_A": 0.046}, "notes_on_the_results": {"warnings": ["Ca₃BiN's bare levels, and so the dipole, are those of its partly filled plane, and may be far from a real surface's. So may the line-up, where the crystals hardly bond.", "The Fermi level has reached r²SCAN's own valence band, whose carriers hold it back, so the barriers are less sure. The edges are read just behind the relaxed atoms.", "The comparison with measurements had no search of the whole zone, and took every spin–orbit shift from r²SCAN, so it doesn't test how the edges of Ca₃BiN are found here."], "why_null": "Values of electron_barrier_eV, hole_barrier_eV and interface_dipole_eV that aren't known to be sound are left out."}, "run_times": ["structure search with the learned potential PET-MAD and D3 (130 atoms): 178 s on 16 vCPUs (AMD EPYC).", "r²SCAN+rVV10 potentials and edges of a bulk crystal in our DFT code (5 atoms): 5 s on 16 vCPUs (AMD EPYC).", "HSE06 band edges of a bulk crystal in our DFT code (5 atoms): 7 s on 16 vCPUs (AMD EPYC).", "r²SCAN+rVV10 relaxation of a slab in our DFT code, 3 runs (60 to 130 atoms): 59 to 381 s each on 16 vCPUs (AMD EPYC).", "r²SCAN+rVV10 single point of a slab in our DFT code, 3 runs (60 to 130 atoms): 72 to 419 s each on 16 vCPUs (AMD EPYC).", "HSE06 band edges of Ca₃BiN, at listed points and over the zone, in our DFT code (5 atoms): 8 s on 16 vCPUs (AMD EPYC).", "HSE06 band edges of Ca₃BiN over the zone, without and with spin–orbit coupling, each started from r²SCAN, in our DFT code (5 atoms): 58 s on 16 vCPUs (Intel Xeon)."]}